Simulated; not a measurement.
{"formula": "Ba2Mg(OH)6", "space_group": "P2_1/c", "property": "effective masses", "method": {"name": "r²SCAN without spin–orbit coupling or phonons, as the bare bands' conductivity masses, averaged over each edge's carriers at 300 K", "program": "The DFT code and BoltzTraP2 26.3.1", "known_error": "We have no test on bands as narrow as its holes', whose masses depend strongly on the functional, and whose real carriers often hop as small polarons, while in our tests the electrons' masses of 12 semiconductors were 8% off HSE06's."}, "notes": ["A carrier's mass is the harmonic mean over directions.", "The distance to the next band is the least at one k-point, among the states within 0.1 eV of the edge.", "The remaining notes are on the crystal's structure and ground state.", "The gap in r²SCAN is typically 20 to 30% too narrow, by our tests."], "values": {"electron_mass_mₑ": 0.45, "electron_masses_by_direction_mₑ": {"at 6° from the normal to the ab plane": 0.48, "across that direction": 0.44}, "electron_density_of_states_mass_mₑ": 0.45, "effective_density_of_conduction_states_at_300_K_per_cm3": 7.5e+18, "conduction_bottom_at": "Γ", "distance_to_the_next_conduction_band_eV": 0.63, "hole_mass_mₑ": 5.0, "hole_masses_by_direction_mₑ": {"along b": 2.4, "at 2° from the normal to the bc plane": 7.2, "at 2° from c": 20}, "hole_density_of_states_mass_mₑ": 8.1, "effective_density_of_valence_states_at_300_K_per_cm3": 5.7e+20, "valence_top_at": "Γ", "distance_to_the_next_valence_band_eV": 0.0}, "structure": {"cell": {"a": 6.299, "b": 6.078, "c": 10.128, "beta": 126.24}, "sites": [["Ba", "4e", 0.2685, 0.0421, 0.7579], ["Mg", "2a", 0, 0, 0], ["O", "4e", 0.1766, -0.002, 0.2553], ["O", "4e", 0.2383, 0.739, 0.0376], ["O", "4e", 0.3086, 0.217, 0.0435], ["H", "4e", 0.2624, 0.167, 0.4654], ["H", "4e", 0.2598, 0.6764, 0.9587], ["H", "4e", 0.3554, 0.556, 0.8201]], "relaxed_in": "r²SCAN", "starting_structure": "a guess, made by putting other elements into another crystal's structure, and relaxing or resizing it with learned potentials"}, "ground_state": {"method": "r²SCAN", "program": "dft", "energy_above_hull_meV_per_atom": 0, "magnetic_order": "none"}, "run_times": {"this_property": ["r²SCAN single point with band energies, 5 runs (30 atoms, 36 k-points): from 11 s (bands at 53 k-points) to 25 s (bands at 320 k-points) on 16 vCPUs, summing to 86 s.", "r²SCAN single point with band energies (30 atoms, 36 k-points, bands at 5 k-points): 9 s on 4 vCPUs (Intel Xeon).", "BoltzTraP2, band interpolation and Boltzmann transport (30 atoms, 9 bands, 515 irreducible k-points): 21 s on 4 vCPUs (Intel Xeon).", "Together these used 25 vCPU-minutes."]}}